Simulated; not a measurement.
{"formula": "Ta2Nb4Si5", "space_group": "Ibam", "property": "plasma frequency and Fermi velocity", "method": {"name": "r²SCAN", "program": "The DFT code and BoltzTraP2 26.3.1", "known_error": "In our tests on 28 metals, its plasma frequencies missed the measured ones by 13% in the median and were mostly too high, most of all in the magnets Fe and FeSn, at 1.7 and 2.6 times the measured."}, "notes": ["BoltzTraP2 interpolated the bands from 1874 irreducible k-points. The sums over the Fermi surface are at 300 K, without spin–orbit coupling. The plasma frequency is Drude's, unscreened. All electrons are taken to have one mean free path λ, which isn't calculated. Correlations that make electrons heavier are left out."], "values": {"plasma_frequency_eV": 2.53, "rms_fermi_velocity_1e5_m_per_s": 3.0, "resistivity_times_mean_free_path_1e-16_ohm_m2": 24.9, "lowest_plasma_frequency_eV": 1.95, "highest_plasma_frequency_eV": 3.02, "resistivity_times_mean_free_path_along_best_axis_1e-16_ohm_m2": 19.1, "resistivity_times_mean_free_path_along_worst_axis_1e-16_ohm_m2": 39.0}, "structure": {"cell": {"a": 7.901, "b": 16.753, "c": 5.208}, "sites": [["Ta", "8g", 0, 0.3099, 0.25], ["Nb", "8j", 0.1184, 0.1447, 0], ["Nb", "8j", 0.2471, 0.4362, 0], ["Si", "4a", 0, 0, 0.25], ["Si", "8j", 0.0859, 0.5627, 0], ["Si", "8j", 0.2027, 0.7861, 0]], "relaxed_in": "r²SCAN", "starting_structure": "a guess, made by putting other elements into another crystal's structure, and relaxing or resizing it with learned potentials"}, "ground_state": {"method": "r²SCAN", "program": "dft", "energy_above_hull_meV_per_atom": 63, "magnetic_order": "none"}, "notes_on_the_results": {"notes": ["The plasma frequency is 3.02 eV along c, 2.51 along a and 1.95 along b, with a root mean square of 2.53. On their own k-mesh, these sums have 0.43 states per eV and atom at the Fermi level.", "The resistivity times λ is 19.1 × 10⁻¹⁶ Ω m² along c, 23.7 along a and 39.0 along b, with a harmonic mean of 24.9."]}, "run_times": {"this_property": ["r²SCAN single point with band energies, 10 runs (22 atoms, 135 k-points): from 13 s (bands at 112 k-points) to 2.0 min (bands at 937 k-points) on 16 vCPUs, summing to 8.3 min.", "BoltzTraP2, band interpolation and Boltzmann transport, 5 runs (22 atoms): from 4 s (10 bands, 48 irreducible k-points) to 20 s (10 bands, 1,874 irreducible k-points) on 4 vCPUs (AMD EPYC), summing to 39 s.", "Together these used 2.3 vCPU-hours."]}}